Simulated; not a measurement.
{"title": "Diffusion of Pd through hexagonal VN, as an interstitial", "series": ["Guests in hexagonal VN, between the sites", "Pd in conducting nitrides, between the sites"], "method": "Plane-wave PAW DFT in our DFT code, in a neutral periodic cell of the ideal crystal, of fixed size, at 0 K, with no zero-point energy or spin–orbit coupling. The learned potential PET-OMat-S 1.0 proposed starting structures, and gives none of the values. r²SCAN relaxed them with quicker settings: a 2×2×2 k-mesh, a smearing of 0.2 eV, coarser grids, larger cores for a host's late metals, and plane waves that fade out around 390 eV. r²SCAN's energies are single points at those structures, on a 6×6×6 mesh (interpolated from a coarser one) with that cutoff at 510 eV and a search for lower electronic and magnetic states, and are extrapolated from a smearing of 0.1 eV to none. PBEsol, RPBE and optB86b-vdW gave single points on the coarse mesh, with spin only where r²SCAN has moments and with those structures stretched to each one's own lattice, and take r²SCAN's correction for the mesh.", "search": "The potential found 19 forms and tried 105 paths between them. r²SCAN then made 22 relaxations, screened the saddles that could matter by single points, and made 13 climbing-image elastic bands, from bent starts. No saddle's vibrations were calculated. The search lets the guest push out a host atom that stays near, but adds no other defect to the ideal crystal. This is diffusion through the perfect lattice, while in a real film grain boundaries are often much faster.", "definitions": "The migration barrier is the highest saddle of the lowest path found on which the guest can travel without end, over the defect's lowest form. The highest saddle over the guest's own element is the solution energy plus the barrier. The guest comes from face-centred cubic Pd. A relaxation volume is by how much the defect would swell the crystal at a fixed shape (which the bulk modulus also assumes), and directions are on the conventional cell's three axes.", "known_errors": "Interstitials' barriers in compounds haven't been checked against measurements. In tests, a final mesh 1.6 times as dense moved 9 barriers by 0.01 eV on average (0.4% of their size, and 0.03 eV at most), and 21 vacancies' formation energies by 0.03 eV on average (1.4% of their size, and 0.13 eV at most). Cells of twice the size moved 14 barriers by 0.09 eV on average (3.0% of their size, and 0.39 eV at most), and 12 vacancies' formation energies by 0.07 eV on average (2.3% of their size, and 0.29 eV at most). VASP in our DFT code's place moved 7 barriers by 0.01 eV on average (0.3% of their size, and 0.02 eV at most), and 4 vacancies' formation energies by 0.01 eV on average (0.3% of their size, and 0.02 eV at most). The search can miss a lower path or form. Of 53 routes that a test searched again, twice as hard and with other potentials, 4 ended with a saddle or a resting form over 0.1 eV lower, and 2 with one that much higher, by up to 23% of the barrier. ", "host": {"name": "hexagonal VN", "structure": "WC type", "space_group": "P-6m2 (187)", "r²SCAN lattice constants, Å": [2.728, 2.728, 2.633], "r²SCAN bulk modulus, GPa": 359, "supercell": "128 sites, at least 10.53 Å from their images", "formation energy, eV per atom": {"r²SCAN": -1.35, "PBEsol": -1.38, "RPBE": -0.97, "optB86b-vdW": -1.37}, "r²SCAN mean Bader charges, e": {"V": 1.49, "N": -1.49}, "r²SCAN chemical potentials, in eV from the pure elements'": {"V-rich": {"V": 0.0, "N": -2.71}, "N-rich": {"V": -2.71, "N": 0.0}}}, "values": {"migration barrier, eV": {"r²SCAN": 1.06, "PBEsol": 1.11, "RPBE": 0.98, "optB86b-vdW": 1.08}, "solution energy, eV": {"r²SCAN": 13.3, "PBEsol": 13.2, "RPBE": 12.49, "optB86b-vdW": 12.94}, "highest saddle over the guest's own element, eV": {"r²SCAN": 14.37, "PBEsol": 14.31, "RPBE": 13.47, "optB86b-vdW": 14.01}, "directions": "That barrier is for travel in all three dimensions.", "with the guest never resting on a host atom's site": {"lowest such form over the lowest of all, eV": {"r²SCAN": 0.07, "PBEsol": 0.39, "RPBE": 0.36, "optB86b-vdW": 0.31}, "migration barrier from that form, eV": {"r²SCAN": 1.62, "PBEsol": 1.77, "RPBE": 1.52, "optB86b-vdW": 1.72}}, "agreement": "r²SCAN, PBEsol, RPBE and optB86b-vdW put the migration barrier from 0.98 to 1.11 eV, a spread of 12% of r²SCAN's value."}, "rates": {"about": "Each is log₁₀ of a rate in s⁻¹, as ν exp(−E/kT) with that functional's energy. ν is 3.6 THz, the frequency in a sine-shaped well of the limiting hop's r²SCAN height, length and mass. That leaves out the entropy and the number of equivalent hops, which can add two or more decades, and an error of 0.1 eV is 0.75 decades at 400 °C.", "one interstitial's passages over the highest saddle": {"100 °C": {"r²SCAN": -1.8, "PBEsol": -2.5, "RPBE": -0.7, "optB86b-vdW": -2.0}, "400 °C": {"r²SCAN": 4.6, "PBEsol": 4.2, "RPBE": 5.2, "optB86b-vdW": 4.5}, "800 °C": {"r²SCAN": 7.6, "PBEsol": 7.3, "RPBE": 8.0, "optB86b-vdW": 7.5}}}, "the lowest form, in r²SCAN": {"form": "The guest is on a site of V, 0.45 Å from its centre. An atom of V (2.1 Å from the guest) lies off the sites, 1.7 Å from an atom of N.", "guest's nearest atoms' distances, Å": {"N": [1.96, 2.13, 2.17, 2.22], "V": [2.14, 2.42, 2.46, 2.53]}, "guest's Bader charge, e": 0.17, "guest's Bader volume, Å³": 12.1, "guest's moment, μB": 0.0, "relaxation volume, Å³": 23.1, "atoms around the guest (x y z from it, Å)": "N 1.28 -0.82 1.24; N 1.12 -0.73 -1.65; V -1.62 0.57 -1.28; N -0.37 1.82 1.13; N -1.83 -0.68 1.06; V -0.34 0.11 2.40; V 2.45 0.08 -0.25; V 1.08 -2.27 -0.25; N -0.34 1.91 -1.68; V 0.99 2.52 -0.25; N -1.77 -1.00 -1.90; V -1.74 -2.24 -0.28; V -0.25 0.11 -2.99; N 2.37 1.69 1.07; V -1.77 2.63 -0.21; N -0.35 -3.02 1.05; N 2.37 1.69 -1.57; V -3.36 0.22 -0.11; V 2.43 0.11 2.42; N -0.34 -3.06 -1.58; V 1.04 -2.29 2.41"}, "the highest saddle, in r²SCAN": {"on a hop in which": "the guest moves 1.63 Å and an atom of V moves 1.43 Å", "guest's nearest atoms' distances, Å": {"N": [1.84, 1.97], "V": [2.07, 2.23, 2.3]}, "guest's Bader charge, e": -0.02, "guest's Bader volume, Å³": 12.1, "guest's moment, μB": 0.0, "relaxation volume, Å³": 24.5, "atoms around the guest (x y z from it, Å)": "N -1.06 -1.41 0.51; N 0.97 1.64 0.49; V 1.66 0.03 -1.24; V 1.03 -0.19 1.98; V -2.11 -0.30 -0.87; N -1.94 1.37 0.49; V -0.51 2.25 -0.84; N -0.60 -1.06 -2.25; N 2.32 -0.98 0.50; V -1.96 -0.27 1.81; N 0.86 1.44 -2.25; V -0.58 -2.63 -0.85; V -0.50 2.17 1.80; N -1.89 1.34 -2.15; V -0.53 -2.65 1.82; N -0.49 -1.02 3.10; V 2.31 2.26 -0.83; N 0.85 -3.36 0.47"}, "path": {"about": "Energies here are r²SCAN's with the quicker settings, over form A, which is the lowest with the final ones. These hops can be repeated without end, and each round advances the guest by 2.63 Å along [0 0 1] on average.", "forms": {"A": {"energy, eV": 0.0, "form": "The guest is on a site of V, 0.45 Å from its centre. An atom of V (2.1 Å from the guest) lies off the sites, 1.7 Å from an atom of N."}, "B": {"energy, eV": 0.05, "form": "The guest is on a site of V, 0.61 Å from its centre. An atom of V (2.0 Å from the guest) lies off the sites, 2.04 Å from an atom of V."}, "C": {"energy, eV": 0.21, "form": "The guest lies off the sites, 1.41 Å from the nearest."}}, "hops": [{"from": "A", "to": "B", "in which": "an atom of V moves 1.05 Å", "top, eV": 0.55}, {"from": "B", "to": "A", "in which": "an atom of V moves 1.05 Å", "top, eV": 0.55}, {"from": "A", "to": "C", "in which": "the guest moves 1.63 Å and an atom of V moves 1.43 Å", "top, eV": 1.02}, {"from": "C", "to": "A", "in which": "the guest moves 1.63 Å and an atom of V moves 1.43 Å", "top, eV": 1.02}]}, "run_times": ["r²SCAN relaxation of the perfect supercell, in our DFT code (128 atoms): 50 s on 16 vCPUs (AMD EPYC).", "r²SCAN single points at the full cutoff, on the fine mesh with a search for lower electronic states, and on the coarse mesh, in our DFT code (128 atoms): 379 s on 32 vCPUs (AMD EPYC).", "single points in PBEsol, RPBE, optB86b-vdW, in our DFT code (128 atoms): 97 s on 8 vCPUs (AMD EPYC).", "relaxations of a reference crystal or molecule in each functional, in our DFT code, 8 runs (1 to 2 atoms): 8 to 26 s each on 8 vCPUs (AMD EPYC, Intel Xeon).", "a search for forms and paths with the learned potential PET-OMat-S 1.0, which only proposes structures (129 atoms): 2,412 s on 8 vCPUs (AMD EPYC).", "a stretch of the search for the lowest path, which is many r²SCAN relaxations and elastic bands, in our DFT code (129 atoms): 440 s on one H100.", "r²SCAN single points at the full cutoff, on the fine mesh with a search for lower electronic states, and on the coarse mesh, in our DFT code, 4 runs (129 atoms): 38 to 49 s each on one H100.", "single points in PBEsol, RPBE, optB86b-vdW, in our DFT code (129 atoms): 26 s on one H100."]}